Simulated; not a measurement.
{"series": "Pairs of W on a site of Hf with a defect on a site of O in polar Hf0.5Zr0.5O2 with its cations ordered, at the charge 0", "what_changes": "the partner", "about": "These values are gathered from the members' own records, and the series may have further members that aren't given here. A pair of members is compared in the methods that have both. The methods disagree on it if two put it in opposite orders, each by more than any stated margin, and it's otherwise too close to tell if one is within that margin. Signs are counted likewise. A percentage is null where the mean size is within the margin. Agreement between methods doesn't show that they're right.", "quantities": [{"quantity": "the relaxation volume, in Å³", "methods_and_checks": ["Plane-wave PAW DFT, from supercells' stresses, with each method on its own lattice. Against measurements, and as a share of their mean size, HSE06 missed the volumes of 12 dopants in Si, Ge, GaAs and diamond by 20% on average, the pressure shifts of 16 levels in Si, Ge, GaAs and InP by 19%, and the traceless dipoles of 6 defects in Si and diamond by 26%, with every clear sign right. Most of those levels' shifts are largely the band's own. No other host was checked, and so no oxide or nitride."], "members": [{"member": "C on a site of O", "HSE06": -0.4, "DD-r²SCAN": -0.3, "r²SCAN": 0.0}, {"member": "F on a site of O", "HSE06": 3.6, "DD-r²SCAN": 3.5, "r²SCAN": 3.4}, {"member": "N on a site of O", "HSE06": 1.8, "DD-r²SCAN": 1.7, "r²SCAN": 1.8}], "agreement": {"margin": 0.7, "all methods": {"on_each_member's_sign": {"agree": 2, "disagree": 0, "too_close_to_tell": 1}, "on_each_pair's_order": {"agree": 3, "disagree": 0}}, "DD-r²SCAN against HSE06": {"on_each_member's_sign": {"agree": 2, "disagree": 0, "too_close_to_tell": 1}, "on_each_pair's_order": {"agree": 3, "disagree": 0}, "mean_difference": -0.0333, "mean_absolute_difference_as_percent_of_the_mean_size": 5.2, "mean_absolute_difference_in_changes_between_members_as_percent_of_their_mean_size": 5.0}, "r²SCAN against HSE06": {"on_each_member's_sign": {"agree": 2, "disagree": 0, "too_close_to_tell": 1}, "on_each_pair's_order": {"agree": 3, "disagree": 0}, "mean_difference": 0.0667, "mean_absolute_difference_as_percent_of_the_mean_size": 10.3, "mean_absolute_difference_in_changes_between_members_as_percent_of_their_mean_size": 15.0}}}]}